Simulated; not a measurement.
{"series": "Paramagnetic defects on a site of Y in bixbyite Y₂O₃, at the charge +1", "what_changes": "what is there (a small v is a vacancy)", "about": "These values are gathered from the members' own records, and the series may have further members that aren't given here. A pair of members is compared in the methods that have both. The methods disagree on it if two put it in opposite orders, each by more than any stated margin, and it's otherwise too close to tell if one is within that margin. Signs are counted likewise. A percentage is null where the mean size is within the margin. Agreement between methods doesn't show that they're right.", "quantities": [{"quantity": "the principal hyperfine coupling of ¹⁷O, for the shell and along the axis where it's largest in HSE06, in MHz", "methods_and_checks": ["These are calculated by DFT in VASP, in HSE06, a dielectric-dependent PBE0, r²SCAN and PBEsol, all at HSE06's static structure, with no spin–orbit coupling. Even in the hybrids, a small isotropic part can be off by tens of per cent or more for that reason, as each record's tests on radicals show. Each cell has one k-point. For the same spin density a coupling goes as 1/S. Against measured couplings, HSE06's median error in size was 7% for nuclei other than transition-metal guests' own, which passed our check, and 39% for those, which missed it: d³ and d⁵ ions were too small, and the d⁷ and d⁸ ions of Co, Ni and Cu too large."], "members": [{"member": "Al_Y, S = 1/2", "note": "on site 2 of Y's 2 kinds (6 O at a mean 2.28 Å in the crystal)", "HSE06": -282.0, "DD-PBE0": -287.0, "r²SCAN": -294.0, "PBEsol": -184.0}, {"member": "Bi_Y, S = 1/2", "note": "on site 1 of Y's 2 kinds (6 O at a mean 2.28 Å in the crystal); never the lowest charge", "HSE06": -80.9, "DD-PBE0": -82.2, "r²SCAN": -81.7, "PBEsol": -64.9}, {"member": "Ca_Y, S = 1", "note": "on site 1 of Y's 2 kinds (6 O at a mean 2.28 Å in the crystal); perhaps not the lowest state", "HSE06": -134.0, "DD-PBE0": -137.0, "r²SCAN": -131.0, "PBEsol": -78.6}, {"member": "Co_Y, S = 1/2", "note": "on site 1 of Y's 2 kinds (6 O at a mean 2.28 Å in the crystal); another state is close; perhaps not the lowest state. In r²SCAN and PBEsol its spin has another shape than in HSE06, and is probably another state's.", "HSE06": 35.5, "DD-PBE0": 37.8, "r²SCAN": 17.9, "PBEsol": 10.9}, {"member": "Cu_Y, S = 1/2", "note": "on site 2 of Y's 2 kinds (6 O at a mean 2.28 Å in the crystal)", "HSE06": -292.0, "DD-PBE0": -297.0, "r²SCAN": -313.0, "PBEsol": -201.0}, {"member": "Fe_Y, S = 2", "note": "on site 1 of Y's 2 kinds (6 O at a mean 2.28 Å in the crystal)", "HSE06": -20.6, "DD-PBE0": -20.6, "r²SCAN": -22.8, "PBEsol": -19.6}, {"member": "Mn_Y, S = 3/2", "note": "on site 1 of Y's 2 kinds (6 O at a mean 2.28 Å in the crystal)", "HSE06": 9.68, "DD-PBE0": 9.87, "r²SCAN": 6.28, "PBEsol": 6.71}, {"member": "Sb_Y, S = 1/2", "note": "on site 1 of Y's 2 kinds (6 O at a mean 2.28 Å in the crystal); never the lowest charge", "HSE06": -114.0, "DD-PBE0": -116.0, "r²SCAN": -116.0, "PBEsol": -92.8}, {"member": "Sc_Y, S = 1/2", "note": "on site 1 of Y's 2 kinds (6 O at a mean 2.28 Å in the crystal)", "HSE06": -270.0, "DD-PBE0": -276.0, "r²SCAN": -260.0, "PBEsol": -152.0}, {"member": "V_Y, S = 1/2", "note": "on site 2 of Y's 2 kinds (6 O at a mean 2.28 Å in the crystal)", "HSE06": -9.35, "DD-PBE0": -9.36, "r²SCAN": -11.9, "PBEsol": -8.23}, {"member": "Zn_Y, S = 1", "note": "on site 2 of Y's 2 kinds (6 O at a mean 2.28 Å in the crystal); perhaps not the lowest state", "HSE06": -143.0, "DD-PBE0": -145.0, "r²SCAN": -151.0, "PBEsol": -95.6}, {"member": "v_Y, S = 1", "note": "on site 2 of Y's 2 kinds (6 O at a mean 2.28 Å in the crystal); perhaps not the lowest state", "HSE06": -148.0, "DD-PBE0": -150.0, "r²SCAN": -155.0, "PBEsol": -93.3}], "agreement": {"margin": 1.0, "all methods": {"on_each_member's_sign": {"agree": 12, "disagree": 0}, "on_each_pair's_order": {"agree": 63, "disagree": 2, "too_close_to_tell": 1}}, "DD-PBE0 against HSE06": {"on_each_member's_sign": {"agree": 12, "disagree": 0}, "on_each_pair's_order": {"agree": 66, "disagree": 0}, "mean_difference": -1.99, "mean_absolute_difference_as_percent_of_the_mean_size": 1.9, "mean_absolute_difference_in_changes_between_members_as_percent_of_their_mean_size": 2.1}, "r²SCAN against HSE06": {"on_each_member's_sign": {"agree": 12, "disagree": 0}, "on_each_pair's_order": {"agree": 66, "disagree": 0}, "mean_difference": -5.3, "mean_absolute_difference_as_percent_of_the_mean_size": 5.8, "mean_absolute_difference_in_changes_between_members_as_percent_of_their_mean_size": 7.3}, "PBEsol against HSE06": {"on_each_member's_sign": {"agree": 12, "disagree": 0}, "on_each_pair's_order": {"agree": 63, "disagree": 2, "too_close_to_tell": 1}, "mean_difference": 39.7, "mean_absolute_difference_as_percent_of_the_mean_size": 34.5, "mean_absolute_difference_in_changes_between_members_as_percent_of_their_mean_size": 39.6}}}, {"quantity": "the principal hyperfine coupling of ⁸⁹Y, for the shell and along the axis where it's largest in HSE06, in MHz", "methods_and_checks": ["These are calculated by DFT in VASP, in HSE06, a dielectric-dependent PBE0, r²SCAN and PBEsol, all at HSE06's static structure, with no spin–orbit coupling. Even in the hybrids, a small isotropic part can be off by tens of per cent or more for that reason, as each record's tests on radicals show. Each cell has one k-point. For the same spin density a coupling goes as 1/S. Against measured couplings, HSE06's median error in size was 7% for nuclei other than transition-metal guests' own, which passed our check, and 39% for those, which missed it: d³ and d⁵ ions were too small, and the d⁷ and d⁸ ions of Co, Ni and Cu too large."], "members": [{"member": "Al_Y, S = 1/2", "note": "on site 2 of Y's 2 kinds (6 O at a mean 2.28 Å in the crystal)", "HSE06": 9.51, "DD-PBE0": 9.55, "r²SCAN": 9.23, "PBEsol": 7.71}, {"member": "Bi_Y, S = 1/2", "note": "on site 1 of Y's 2 kinds (6 O at a mean 2.28 Å in the crystal); never the lowest charge", "HSE06": -1.82, "DD-PBE0": -1.81, "r²SCAN": -1.95, "PBEsol": -2.11}, {"member": "Ca_Y, S = 1", "note": "on site 1 of Y's 2 kinds (6 O at a mean 2.28 Å in the crystal); perhaps not the lowest state", "HSE06": 5.76, "DD-PBE0": 5.61, "r²SCAN": 5.31, "PBEsol": 4.15}, {"member": "Co_Y, S = 1/2", "note": "on site 1 of Y's 2 kinds (6 O at a mean 2.28 Å in the crystal); another state is close; perhaps not the lowest state. In r²SCAN and PBEsol its spin has another shape than in HSE06, and is probably another state's.", "HSE06": -4.73, "DD-PBE0": -4.56, "r²SCAN": -2.14, "PBEsol": -3.06}, {"member": "Cu_Y, S = 1/2", "note": "on site 2 of Y's 2 kinds (6 O at a mean 2.28 Å in the crystal)", "HSE06": 8.46, "DD-PBE0": 8.49, "r²SCAN": 8.74, "PBEsol": 6.73}, {"member": "Fe_Y, S = 2", "note": "on site 1 of Y's 2 kinds (6 O at a mean 2.28 Å in the crystal)", "HSE06": -2.21, "DD-PBE0": -2.18, "r²SCAN": -2.46, "PBEsol": -2.88}, {"member": "Mn_Y, S = 3/2", "note": "on site 1 of Y's 2 kinds (6 O at a mean 2.28 Å in the crystal)", "HSE06": -2.49, "DD-PBE0": -2.46, "r²SCAN": -2.76, "PBEsol": -3.28}, {"member": "Sb_Y, S = 1/2", "note": "on site 1 of Y's 2 kinds (6 O at a mean 2.28 Å in the crystal); never the lowest charge", "HSE06": -4.01, "DD-PBE0": -3.99, "r²SCAN": -4.34, "PBEsol": -4.84}, {"member": "Sc_Y, S = 1/2", "note": "on site 1 of Y's 2 kinds (6 O at a mean 2.28 Å in the crystal)", "HSE06": 10.9, "DD-PBE0": 10.7, "r²SCAN": 9.64, "PBEsol": 6.67}, {"member": "V_Y, S = 1/2", "note": "on site 2 of Y's 2 kinds (6 O at a mean 2.28 Å in the crystal)", "HSE06": -3.68, "DD-PBE0": -3.63, "r²SCAN": -4.11, "PBEsol": -4.81}, {"member": "Zn_Y, S = 1", "note": "on site 2 of Y's 2 kinds (6 O at a mean 2.28 Å in the crystal); perhaps not the lowest state", "HSE06": 4.34, "DD-PBE0": 4.35, "r²SCAN": 4.38, "PBEsol": 3.71}, {"member": "v_Y, S = 1", "note": "on site 2 of Y's 2 kinds (6 O at a mean 2.28 Å in the crystal); perhaps not the lowest state", "HSE06": 3.56, "DD-PBE0": 3.59, "r²SCAN": 3.7, "PBEsol": 2.85}], "agreement": {"margin": 1.0, "all methods": {"on_each_member's_sign": {"agree": 12, "disagree": 0}, "on_each_pair's_order": {"agree": 52, "disagree": 2, "too_close_to_tell": 12}}, "DD-PBE0 against HSE06": {"on_each_member's_sign": {"agree": 12, "disagree": 0}, "on_each_pair's_order": {"agree": 59, "disagree": 0, "too_close_to_tell": 7}, "mean_difference": 0.00583, "mean_absolute_difference_as_percent_of_the_mean_size": 1.3, "mean_absolute_difference_in_changes_between_members_as_percent_of_their_mean_size": 1.4}, "r²SCAN against HSE06": {"on_each_member's_sign": {"agree": 12, "disagree": 0}, "on_each_pair's_order": {"agree": 52, "disagree": 1, "too_close_to_tell": 13}, "mean_difference": -0.0292, "mean_absolute_difference_as_percent_of_the_mean_size": 10.5, "mean_absolute_difference_in_changes_between_members_as_percent_of_their_mean_size": 12.4}, "PBEsol against HSE06": {"on_each_member's_sign": {"agree": 12, "disagree": 0}, "on_each_pair's_order": {"agree": 52, "disagree": 2, "too_close_to_tell": 12}, "mean_difference": -1.06, "mean_absolute_difference_as_percent_of_the_mean_size": 26.2, "mean_absolute_difference_in_changes_between_members_as_percent_of_their_mean_size": 20.7}}}]}